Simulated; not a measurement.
{"formula": "Rb2ZnGe2O6", "space_group": "C222_1", "property": "effective masses", "method": {"name": "r²SCAN without spin–orbit coupling or phonons, as the bare bands' conductivity masses, averaged over each edge's carriers at 300 K", "program": "The DFT code and BoltzTraP2 26.3.1", "known_error": "We have no test on bands as narrow as its holes', whose masses depend strongly on the functional, and whose real carriers often hop as small polarons, while in our tests the electrons' masses of 12 semiconductors were 8% off HSE06's."}, "notes": ["A carrier's mass is the harmonic mean over directions.", "The distance to the next band is the least at one k-point, among the states within 0.1 eV of the edge.", "The remaining notes are on the crystal's structure and ground state.", "The gap in r²SCAN is typically 20 to 30% too narrow, by our tests."], "structure": {"cell": {"a": 6.609, "b": 9.86, "c": 10.962}, "sites": [["Rb", "8c", 0.1152, 0.1738, 0.0752], ["Zn", "4b", 0, 0.8085, 0.25], ["Ge", "8c", 0.1555, 0.4828, 0.8607], ["O", "4a", 0.5129, 0, 0], ["O", "4b", 0, 0.4375, 0.25], ["O", "8c", 0.1269, 0.0798, 0.625], ["O", "8c", 0.1964, 0.313, 0.83]], "relaxed_in": "r²SCAN", "starting_structure": "a guess, made by putting other elements into another crystal's structure, and relaxing or resizing it with learned potentials"}, "values": {"electron_mass_mₑ": 0.41, "electron_masses_by_direction_mₑ": {"along c": 0.39, "along b": 0.41, "along a": 0.42}, "electron_density_of_states_mass_mₑ": 0.4, "effective_density_of_conduction_states_at_300_K_per_cm3": 6.4e+18, "conduction_bottom_at": "Γ", "distance_to_the_next_conduction_band_eV": 1.38, "hole_mass_mₑ": 5.8, "hole_masses_by_direction_mₑ": {"along c": 3.0, "along a": 7.6, "along b": 20}, "hole_density_of_states_mass_mₑ": 5.3, "effective_density_of_valence_states_at_300_K_per_cm3": 3e+20, "valence_top_at": "Γ", "distance_to_the_next_valence_band_eV": 0.0}, "ground_state": {"method": "r²SCAN", "program": "dft", "energy_above_hull_meV_per_atom": 0, "magnetic_order": "none"}, "run_times": {"this_property": ["r²SCAN single point with band energies, 5 runs (22 atoms, 32 k-points): from 19 s (bands at 40 k-points) to 2.0 min (bands at 163 k-points) on 16 vCPUs, summing to 5.7 min.", "r²SCAN single point with band energies (22 atoms, 32 k-points, bands at 21 k-points): 44 s on 4 vCPUs (Intel Xeon).", "BoltzTraP2, band interpolation and Boltzmann transport (22 atoms, 7 bands, 358 irreducible k-points): 11 s on 4 vCPUs (AMD EPYC).", "Together these used 94 vCPU-minutes."]}}